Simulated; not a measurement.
{"formula": "Ce2YRu2", "space_group": "C2/c", "property": "Bader charges", "method": {"name": "r²SCAN, with Bader's analysis of the density", "program": "our DFT code", "known_error": "In our tests on over 100 crystals, our DFT code's and VASP's mean charges of an element differed by 0.01 e in the median, and by about 0.3 e at most, in perchlorates, where our DFT code's match a calculation with all the electrons."}, "notes": ["A Bader charge is not an oxidation state: in a salt it's usually smaller, and in an alloy it also counts how the atoms share the space.", "Our own script averages the atoms' charges, and gives any maximum of the density on a bond between two like atoms of a non-metal or metalloid to those atoms.", "Electrons between the atoms, as in an electride, count as an atom's unless the density has a maximum there.", "The remaining notes are on the crystal's structure and ground state.", "r²SCAN leaves the 4f electron of trivalent Ce at the Fermi level, which can make an insulator a metal. A partly filled 4f shell has several states in r²SCAN, and a calculation can end in one that is up to 0.1 eV per atom above the lowest."], "structure": {"cell": {"a": 9.155, "b": 7.895, "c": 6.334, "beta": 98.96}, "sites": [["Ce", "8f", 0.1657, 0.0598, 0.4477], ["Y", "4e", 0, 0.6293, 0.25], ["Ru", "8f", 0.1492, 0.2686, 0.1915]], "relaxed_in": "r²SCAN", "starting_structure": "a guess, made by putting other elements into another crystal's structure, and relaxing or resizing it with learned potentials"}, "values": {"mean_charges_e": {"Ce": 0.73, "Y": 1.52, "Ru": -1.49}, "mean_basin_volumes_Å3": {"Ce": 22.0, "Y": 17.4, "Ru": 25.8}}, "ground_state": {"method": "r²SCAN", "program": "our DFT code", "energy_above_hull_meV_per_atom": 12, "magnetic_order": "none"}, "run_times": {"this_property": ["Our DFT code, r²SCAN single point with Bader charges (10 atoms, 384 k-points): 40 s on 16 vCPUs (Intel Xeon)."]}}